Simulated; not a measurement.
{"material": "R-3m GeSb₂Te₄(0001) on Fm-3m PrN(100)", "family": "junctions of semiconductors and insulators", "design": {"substrate": "PrN", "film": "GeSb2Te4", "fit": 1}, "method": "One abrupt interface between two stoichiometric slabs in vacuum, at 0 K, with the film strained to the substrate. Indices are on the axes of each space group's standard setting. Each crystal was relaxed beforehand in r²SCAN+rVV10 in VASP. The learned potential PET-MAD ranked its faces and endings, and with D3 chose the arrangement, and but for magnetic metals and some other magnets set the film's thinning and inner displacements and each slab's far face, which DFT holds as they are. r²SCAN+rVV10 in our DFT code (PAW, 480 eV, dipole correction) relaxed up to 6 Å on each side of the interface, and the same atoms of each slab alone, for up to three pairs of endings. The values are those of the pair with the highest work of separation less the cost of its two cuts, which is the potential's less what the bare slabs gain in DFT. Band edges are those of the unstrained bulk crystals in HSE06, plus any spin–orbit shift, lined up by the atoms' potentials in each slab's middle, and followed to the interface along any field there. The spin–orbit shifts of PrN and GeSb₂Te₄ are HSE06's own, on that build. They're how far the whole zone's edges move, against the mean potential, when the coupling is turned on.", "check_against_measurements": {"summary": "The valence offsets were compared with published measurements on 103 pairs, whatever face was measured, and the conduction offsets on 40, many of them derived from measured gaps. They were 0.91 and 0.93 eV off (root mean square). Half of the valence offsets were within 0.38 eV, but 19 missed by over 1 eV, and the worst by 3.9 eV. Sorted afterwards, those with a face that is said to be made neutral by a partly filled plane, or with a warning of a field, did no better than predicting no change, and those with a gap of over 6 eV were about 1.2 eV off. The work and the dipole are unchecked. About a fifth of the library was added after this comparison: most of its magnets, ordered alloys and semimetals, every crystal of over 24 atoms, and those with Pr, Nd or a noble gas.", "properties": {"valence offset": {"bar": "missed, with a mean error in a change of 0.92 eV, against a bar of 0.35 and 1.76 for predicting no change", "least_change_taken_as_resolved": "0.95 eV"}, "conduction offset": {"bar": "missed, with a mean error in a change of 0.70 eV, against a bar of 0.35 and 1.42 for predicting no change", "least_change_taken_as_resolved": "0.95 eV"}}}, "known_limit": "Our DFT code often warns that a k-mesh, which is shifted off Γ, lacks the crystal's symmetry. For 107 bulk crystals with that warning, the HSE06 gaps were within 0.1 eV of VASP's. Its effect on the slabs is untested.", "warnings": ["The 4f electrons of Pr are held in the core, as for a trivalent atom, by pslibrary's PAW files with an added f projector that was set by agreement with VASP.", "In real PrN, 4f levels can lie inside this gap, which may then be narrower, and neither code has them.", "GeSb₂Te₄ is a small ordered cell, which stands for a crystal whose mixed atoms are usually disordered. Its gap and band edges may differ from a random one's by a few tenths of an eV.", "Nothing tests how far the two crystals would react in time, or whether this interface could be grown. Other faces, endings or oxygen contents can give very different values."], "caution": "Some of these results are doubtful; see the notes after them.", "substrate": {"formula": "PrN", "space_group": "Fm-3m", "lattice_lengths_A": [5.202, 5.202, 5.202], "face": "(100)", "cells_in_the_ending": 1, "outer_planes_before_relaxing": "PrN, PrN at 2.6 Å", "on_the_relaxed_bare_face": "each element's outermost atom lies at a depth of 0.0 Å for Pr and 0.1 Å for N", "hse06_gap_eV": 0.43, "r2scan_rvv10_gap_without_spin_orbit_coupling_eV": 0.06, "spin_orbit_coupling_included": true, "bare_ionisation_energy_eV": 3.55, "bare_electron_affinity_eV": 3.12}, "film": {"formula": "GeSb2Te4", "space_group": "R-3m", "lattice_lengths_A": [4.26, 4.26, 41.25], "face": "(0001)", "cells_in_the_ending": 1, "outer_planes_before_relaxing": "Te, Sb at 1.7 Å", "on_the_relaxed_bare_face": "each element's outermost atom lies at a depth of 0.0 Å for Te, 1.7 Å for Sb and 5.3 Å for Ge", "note": "The lattice lengths are the unstrained crystal's, and the bare levels the strained film's.", "hse06_gap_eV": 0.12, "r2scan_rvv10_gap_without_spin_orbit_coupling_eV": 0.31, "spin_orbit_coupling_included": true, "bare_ionisation_energy_eV": 4.64, "bare_electron_affinity_eV": 4.51}, "fit": "5 cells of GeSb₂Te₄(0001) on 6 of PrN(100), with [10-10] along [011], in 81.2 Å² and 178 atoms; the film is strained by +3.6% and −0.3% in the plane and −1.8% along its normal", "values": {"valence_offset_eV": 0.23, "conduction_offset_eV": -0.08, "work_of_separation_J_per_m2": 0.63, "shortest_distance_across_A": 2.15, "interface_dipole_eV": 1.32, "alignment": "between types I and II, as the two conduction edges are nearly level"}, "standard_errors": {"valence_offset_eV": 0.2, "conduction_offset_eV": 0.2, "interface_dipole_eV": 0.2}, "definitions": {"valence_offset_eV": "The film's valence edge less the substrate's.", "conduction_offset_eV": "The film's conduction edge less the substrate's.", "work_of_separation_J_per_m2": "The energy to part the interface into two relaxed slabs, with the film still strained.", "shortest_distance_across_A": "The shortest distance between an atom of the substrate and one of the film.", "interface_dipole_eV": "How far joining raises the film's levels against the substrate's, from where a common vacuum level puts them.", "standard_errors": "Rough allowances for tied endings, a field in a slab, charge in r²SCAN's bands or a semimetal's gap on the k-mesh. They aren't statistical, and leave out the method's own error."}, "search": ["the learned potential PET-MAD, with D3's dispersion, relaxed 32 placings, and has a work of separation of 0.82 J/m² for this one", "PrN ends, before relaxing and in one cell of its face, in PrN, PrN at 2.6 Å", "GeSb₂Te₄ ends, before relaxing and in one cell of its face, in Te, Sb at 1.7 Å", "the potential has no spin, and was given La in place of Pr"], "other_endings": [], "bonding": "shortest distance across 2.15 Å (Te–N, the film's atom first); contacts within 1.17 times their covalent radii and 0.7 Å of both atoms' shortest: Te–N 1.2 per nm² at 2.15 Å, Te–Pr 9.9 per nm² at 3.48–3.76 Å", "structure": {"cell_A": [[-7.357, 0.0, 0.0], [-3.679, -11.036, 0.0], [0.0, 0.0, 61.44]], "symbols": "Pr N Pr N Pr N Pr N Pr N Pr N Pr N Pr N Pr N Pr N Pr N Pr N Pr N Pr N Pr N Pr N Pr N Pr N Pr N Pr N Pr N Pr N Pr N Pr N Pr N Pr N Pr N Pr N Pr N Pr N Pr N Pr N Pr N Pr N Pr N Pr N Pr N Pr N Pr N Pr N Pr N Pr N Pr N Pr N Pr N Pr N Pr N Pr N Pr N Pr N Pr N Pr N Pr N Pr N Te Sb Te Ge Te Sb Te Te Sb Te Ge Te Sb Te Te Sb Te Ge Te Sb Te Te Sb Te Ge Te Sb Te Te Sb Te Ge Te Sb Te Te Sb Te Ge Te Sb Te Te Sb Te Ge Te Sb Te Te Sb Te Ge Te Sb Te Te Sb Te Ge Te Sb Te Te Sb Te Ge Te Sb Te", "substrate_atoms": 108, "positions_from_the_learned_potential_A": [[-7.36, -7.36, 6.77], [-5.52, -5.53, 6.88], [-5.52, -5.52, 9.34], [-7.36, -7.35, 9.25], [-3.68, -3.68, 11.97], [-5.52, -5.52, 11.97], [-5.52, -5.52, 14.57], [-7.36, -3.68, 14.57], [-7.36, -7.36, 17.17], [-5.52, -5.52, 17.17], [-5.52, -5.52, 19.77], [-3.68, -7.36, 19.77], [-7.36, -7.36, 22.38], [-5.52, -5.52, 22.38], [-5.52, -5.52, 25.02], [-7.36, -7.35, 25.04], [-7.42, -7.33, 27.67], [-5.44, -5.57, 27.42], [-7.36, -3.68, 6.77], [-5.52, -1.85, 6.88], [-5.52, -1.84, 9.34], [-7.36, -3.68, 9.25], [-3.68, -0.0, 11.97], [-5.52, -1.84, 11.97], [-5.52, -1.84, 14.57], [-7.36, -0.0, 14.57], [-7.36, -3.68, 17.17], [-5.52, -1.84, 17.17], [-5.52, -1.84, 19.77], [-3.68, -3.68, 19.77], [-7.36, -3.68, 22.38], [-5.52, -1.84, 22.38], [-5.51, -1.84, 25.01], [-7.35, -3.67, 25.03], [-7.37, -3.67, 27.64], [-5.43, -1.83, 27.41], [-3.68, -7.36, 6.77], [-1.84, -5.53, 6.88], [-9.2, -5.52, 9.34], [-3.68, -7.35, 9.25], [-7.36, -3.68, 11.97], [-1.84, -5.52, 11.97], [-1.84, -5.52, 14.57], [-3.68, -3.68, 14.57], [-3.68, -7.36, 17.17], [-9.2, -5.52, 17.17], [-1.84, -5.52, 19.77], [-7.36, -7.36, 19.77], [-3.68, -7.36, 22.38], [-1.84, -5.52, 22.38], [-1.85, -5.52, 25.02], [-3.68, -7.36, 25.04], [-3.74, -7.39, 27.67], [-9.1, -5.43, 27.4], [-3.68, -3.68, 6.77], [-1.84, -1.85, 6.88], [-1.84, -1.84, 9.34], [-3.68, -3.68, 9.25], [-0.0, -0.0, 11.97], [-1.84, -1.84, 11.97], [-1.84, -1.84, 14.57], [-3.68, -0.0, 14.57], [-3.68, -3.68, 17.17], [-1.84, -1.84, 17.17], [-1.84, -1.84, 19.77], [-7.36, -3.68, 19.77], [-3.68, -3.68, 22.38], [-1.84, -1.84, 22.38], [-1.85, -1.84, 25.0], [-3.68, -3.68, 25.03], [-3.7, -3.68, 27.67], [-1.78, -1.85, 27.36], [-7.36, -11.03, 6.77], [-5.52, -9.2, 6.88], [-5.52, -9.2, 9.34], [-7.36, -11.03, 9.25], [-3.68, -7.36, 11.97], [-5.52, -9.2, 11.97], [-5.52, -9.2, 14.57], [-7.36, -7.36, 14.57], [-3.68, 0.0, 17.17], [-5.52, -9.2, 17.17], [-5.52, -9.2, 19.77], [-0.0, 0.0, 19.77], [-3.68, 0.0, 22.38], [-5.52, -9.2, 22.38], [-5.53, -9.2, 25.02], [-7.36, -11.03, 25.04], [-7.37, -11.03, 27.67], [-5.43, -9.29, 27.4], [-11.03, -11.03, 6.77], [-9.2, -9.2, 6.88], [-9.2, -9.2, 9.34], [-3.68, -11.03, 9.25], [-7.36, -7.36, 11.97], [-9.2, -9.2, 11.97], [-9.2, -9.2, 14.57], [-3.68, -7.36, 14.57], [0.0, 0.0, 17.17], [-9.2, -9.2, 17.17], [-9.2, -9.2, 19.77], [-7.36, -11.04, 19.77], [0.0, 0.0, 22.38], [-9.2, -9.2, 22.38], [-9.2, -9.2, 25.02], [-7.35, -0.0, 25.03], [-0.02, -0.01, 27.64], [-9.12, -9.12, 27.42], [-2.97, -4.01, 54.67], [-9.13, -6.22, 53.01], [-7.94, -4.01, 51.02], [-3.08, -4.01, 49.4], [-9.22, -6.22, 47.73], [-4.33, -6.22, 45.75], [-3.12, -4.02, 44.08], [-9.18, -6.22, 41.2], [-7.97, -4.01, 39.54], [-3.08, -4.01, 37.56], [-9.22, -6.22, 35.89], [-4.36, -6.16, 34.16], [-3.07, -3.96, 32.31], [-9.37, -6.29, 30.52], [-6.65, -6.22, 54.67], [-5.45, -8.43, 53.01], [-4.26, -6.22, 51.02], [-6.76, -6.22, 49.4], [-5.55, -8.43, 47.73], [-8.01, -8.43, 45.75], [-6.8, -6.22, 44.08], [-5.5, -8.43, 41.2], [-4.29, -6.22, 39.54], [-6.76, -6.22, 37.56], [-5.54, -8.43, 35.89], [-8.06, -8.46, 34.18], [-6.77, -6.29, 32.28], [-5.7, -8.38, 30.54], [-6.65, -10.64, 54.67], [-1.77, -1.81, 53.01], [-4.26, -10.63, 51.02], [-6.76, -10.64, 49.4], [-1.87, -1.81, 47.73], [-4.33, -1.8, 45.75], [-6.8, -10.64, 44.08], [-1.82, -1.81, 41.2], [-4.29, -10.64, 39.54], [-6.76, -10.64, 37.56], [-1.86, -1.81, 35.89], [-4.39, -1.81, 34.14], [-6.73, -10.72, 32.29], [-1.99, -1.77, 30.3], [-2.97, -8.43, 54.67], [-9.13, -10.64, 53.01], [-7.94, -8.43, 51.02], [-3.08, -8.43, 49.4], [-9.22, -10.64, 47.73], [-4.33, -10.63, 45.75], [-3.12, -8.43, 44.08], [-9.18, -10.64, 41.2], [-7.97, -8.43, 39.54], [-3.08, -8.43, 37.56], [-9.22, -10.64, 35.89], [-4.4, -10.66, 34.25], [-3.08, -8.38, 32.28], [-9.34, -10.65, 30.63], [-6.65, -1.81, 54.67], [-5.45, -4.01, 53.01], [-4.26, -1.8, 51.02], [-6.76, -1.81, 49.4], [-5.55, -4.01, 47.73], [-8.01, -4.01, 45.75], [-6.8, -1.81, 44.08], [-5.5, -4.01, 41.2], [-4.29, -1.81, 39.54], [-6.76, -1.81, 37.56], [-5.54, -4.01, 35.89], [-8.09, -4.0, 34.25], [-6.81, -1.81, 32.25], [-5.67, -4.0, 30.62]], "relaxed_positions_A": [[-7.36, -7.36, 6.77], [-5.52, -5.53, 6.88], [-5.52, -5.52, 9.34], [-7.36, -7.35, 9.25], [-3.68, -3.68, 11.97], [-5.52, -5.52, 11.97], [-5.52, -5.52, 14.57], [-7.36, -3.68, 14.57], [-7.36, -7.36, 17.17], [-5.52, -5.52, 17.17], [-5.52, -5.52, 19.77], [-3.68, -7.36, 19.77], [-7.36, -7.36, 22.38], [-5.52, -5.52, 22.38], [-5.53, -5.54, 24.97], [-7.36, -7.36, 25.02], [-7.42, -7.34, 27.58], [-5.47, -5.54, 27.38], [-7.36, -3.68, 6.77], [-5.52, -1.85, 6.88], [-5.52, -1.84, 9.34], [-7.36, -3.68, 9.25], [-3.68, 0.0, 11.97], [-5.52, -1.84, 11.97], [-5.52, -1.84, 14.57], [-7.36, 0.0, 14.57], [-7.36, -3.68, 17.17], [-5.52, -1.84, 17.17], [-5.52, -1.84, 19.77], [-3.68, -3.68, 19.77], [-7.36, -3.68, 22.38], [-5.52, -1.84, 22.38], [-5.52, -1.84, 25.0], [-7.36, -3.67, 25.03], [-7.32, -3.74, 27.56], [-5.42, -1.84, 27.39], [-3.68, -7.36, 6.77], [-1.84, -5.53, 6.88], [-9.2, -5.52, 9.34], [-3.68, -7.35, 9.25], [-7.36, -3.68, 11.97], [-1.84, -5.52, 11.97], [-1.84, -5.52, 14.57], [-3.68, -3.68, 14.57], [-3.68, -7.36, 17.17], [-9.2, -5.52, 17.17], [-1.84, -5.52, 19.77], [-7.36, -7.36, 19.77], [-3.68, -7.36, 22.38], [-1.84, -5.52, 22.38], [-1.85, -5.52, 24.99], [-3.69, -7.35, 25.02], [-3.74, -7.37, 27.58], [-9.09, -5.47, 27.39], [-3.68, -3.68, 6.77], [-1.84, -1.85, 6.88], [-1.84, -1.84, 9.34], [-3.68, -3.68, 9.25], [0.0, 0.0, 11.97], [-1.84, -1.84, 11.97], [-1.84, -1.84, 14.57], [-3.68, 0.0, 14.57], [-3.68, -3.68, 17.17], [-1.84, -1.84, 17.17], [-1.84, -1.84, 19.77], [-7.36, -3.68, 19.77], [-3.68, -3.68, 22.38], [-1.84, -1.84, 22.38], [-1.84, -1.84, 24.99], [-3.67, -3.67, 25.04], [-3.75, -3.73, 27.56], [-1.77, -1.84, 27.47], [-7.36, -11.03, 6.77], [-5.52, -9.2, 6.88], [-5.52, -9.2, 9.34], [-7.36, -11.03, 9.25], [-3.68, -7.36, 11.97], [-5.52, -9.2, 11.97], [-5.52, -9.2, 14.57], [-7.36, -7.36, 14.57], [-3.68, 0.0, 17.17], [-5.52, -9.2, 17.17], [-5.52, -9.2, 19.77], [0.0, 0.0, 19.77], [-3.68, 0.0, 22.38], [-5.52, -9.2, 22.38], [-5.53, -9.2, 24.99], [-7.35, -11.04, 25.04], [-7.43, -10.98, 27.56], [-5.41, -9.24, 27.39], [-11.03, -11.03, 6.77], [-9.2, -9.2, 6.88], [-9.2, -9.2, 9.34], [-3.68, -11.03, 9.25], [-7.36, -7.36, 11.97], [-9.2, -9.2, 11.97], [-9.2, -9.2, 14.57], [-3.68, -7.36, 14.57], [0.0, 0.0, 17.17], [-9.2, -9.2, 17.17], [-9.2, -9.2, 19.77], [-7.36, -11.04, 19.77], [0.0, 0.0, 22.38], [-9.2, -9.2, 22.38], [-9.21, -9.18, 24.97], [-7.36, -0.01, 25.03], [0.03, 0.06, 27.56], [-9.15, -9.17, 27.38], [-3.07, -4.04, 54.61], [-9.23, -6.25, 52.95], [-8.04, -4.04, 50.96], [-3.18, -4.04, 49.34], [-9.32, -6.24, 47.67], [-4.43, -6.24, 45.69], [-3.22, -4.04, 44.02], [-9.28, -6.24, 41.14], [-8.07, -4.04, 39.48], [-3.18, -4.04, 37.5], [-9.32, -6.24, 35.83], [-4.48, -6.25, 34.19], [-3.1, -3.86, 32.17], [-9.46, -6.26, 30.54], [-6.75, -6.24, 54.61], [-5.55, -8.45, 52.95], [-4.36, -6.24, 50.96], [-6.86, -6.24, 49.34], [-5.65, -8.45, 47.67], [-8.11, -8.45, 45.69], [-6.9, -6.25, 44.02], [-5.6, -8.45, 41.14], [-4.39, -6.25, 39.48], [-6.86, -6.24, 37.5], [-5.64, -8.45, 35.83], [-8.16, -8.45, 34.19], [-6.84, -6.3, 32.29], [-5.78, -8.42, 30.54], [-6.75, -10.66, 54.61], [-1.87, -1.83, 52.95], [-4.36, -10.66, 50.96], [-6.86, -10.66, 49.34], [-1.97, -1.83, 47.67], [-4.43, -1.83, 45.69], [-6.9, -10.66, 44.02], [-1.92, -1.83, 41.14], [-4.39, -10.66, 39.48], [-6.86, -10.66, 37.5], [-1.96, -1.83, 35.83], [-4.49, -1.82, 34.11], [-6.77, -10.84, 32.17], [-1.93, -1.83, 29.62], [-3.07, -8.45, 54.61], [-9.23, -10.66, 52.95], [-8.04, -8.45, 50.96], [-3.18, -8.45, 49.34], [-9.32, -10.66, 47.67], [-4.43, -10.66, 45.69], [-3.22, -8.45, 44.02], [-9.28, -10.66, 41.14], [-8.07, -8.45, 39.48], [-3.18, -8.45, 37.5], [-9.32, -10.66, 35.83], [-4.5, -10.67, 34.22], [-3.16, -8.39, 32.29], [-9.39, -10.67, 30.63], [-6.75, -1.83, 54.61], [-5.55, -4.04, 52.95], [-4.36, -1.83, 50.96], [-6.86, -1.83, 49.34], [-5.65, -4.04, 47.67], [-8.11, -4.04, 45.69], [-6.9, -1.83, 44.02], [-5.6, -4.04, 41.14], [-4.39, -1.83, 39.48], [-6.86, -1.83, 37.5], [-5.64, -4.04, 35.83], [-8.18, -4.02, 34.23], [-6.92, -1.83, 32.19], [-5.71, -4.02, 30.63]], "largest_force_eV_per_A": 0.015}, "notes_on_the_results": {"warnings": ["Spin–orbit coupling may close or invert GeSb₂Te₄'s gap, so its edges may be out by a few tenths of an eV.", "In r²SCAN's narrower gaps the two crystals' bands overlap, so charge that passes between them may make the offsets too small.", "The comparison with measurements had no search of the whole zone, and took every spin–orbit shift from r²SCAN, so it doesn't test how the edges of PrN and GeSb₂Te₄ are found here."]}, "run_times": ["structure search with the learned potential PET-MAD and D3 (178 atoms): 329 s on 16 vCPUs (AMD EPYC).", "r²SCAN+rVV10 potentials and edges of a bulk crystal in our DFT code, 2 runs (2 to 7 atoms): 4 to 18 s each on 16 vCPUs (AMD EPYC, Intel Xeon).", "HSE06 band edges of a bulk crystal in our DFT code (2 atoms): 28 s on 16 vCPUs (AMD EPYC).", "HSE06 band edges of a bulk crystal in our DFT code (7 atoms): 31 s on 16 vCPUs (AMD EPYC).", "r²SCAN+rVV10 relaxation of a slab in our DFT code, 3 runs (70 to 178 atoms): 27 to 1,866 s each on 16 vCPUs (AMD EPYC).", "r²SCAN+rVV10 single point of a slab in our DFT code, 3 runs (70 to 178 atoms): 75 to 382 s each on 16 vCPUs (AMD EPYC, Intel Xeon).", "HSE06 band edges of PrN, at listed points and over the zone, in our DFT code (2 atoms): 6 s on 16 vCPUs (AMD EPYC).", "HSE06 band edges of PrN over the zone, without and with spin–orbit coupling, each started from r²SCAN, in our DFT code (2 atoms): 62 s on 16 vCPUs (Intel Xeon).", "HSE06 band edges of GeSb₂Te₄, at listed points and over the zone, in our DFT code (7 atoms): 35 s on 16 vCPUs (Intel Xeon).", "HSE06 band edges of GeSb₂Te₄ over the zone, without and with spin–orbit coupling, each started from r²SCAN, in our DFT code (7 atoms): 131 s on 16 vCPUs (Intel Xeon)."]}